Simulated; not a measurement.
{"formula": "Zn6P5", "space_group": "R-3c", "property": "Bader charges", "method": {"name": "r²SCAN, with Bader's analysis of the density", "program": "our DFT code", "known_error": "In our tests on over 100 crystals, our DFT code's and VASP's mean charges of an element differed by 0.01 e in the median, and by about 0.3 e at most, in perchlorates, where our DFT code's match a calculation with all the electrons."}, "notes": ["Sites are numbered by element in the order of the structure's list, and are given only where an element's atoms differ by 0.05 e or more.", "A Bader charge is not an oxidation state: in a salt it's usually smaller, and in an alloy it also counts how the atoms share the space.", "Our own script averages the atoms' charges, and gives any maximum of the density on a bond between two like atoms of a non-metal or metalloid to those atoms.", "Electrons between the atoms, as in an electride, count as an atom's unless the density has a maximum there."], "values": {"mean_charges_e": {"Zn": 0.64, "P": -0.76}, "charges_of_unlike_sites_e": {"P1": -0.53, "P2": -0.92}, "mean_basin_volumes_Å3": {"Zn": 13.2, "P": 21.8}}, "structure": {"cell": {"a": 11.032, "c": 10.731}, "sites": [["Zn", "36f", 0.0771, 0.2359, 0.4096], ["P", "12c", 0, 0, 0.1494], ["P", "18e", 0.3454, 0, 0.25]], "relaxed_in": "r²SCAN", "starting_structure": "a guess, made by putting other elements into another crystal's structure, and relaxing or resizing it with learned potentials"}, "ground_state": {"method": "r²SCAN", "program": "our DFT code", "energy_above_hull_meV_per_atom": 98, "magnetic_order": "none"}, "notes_on_the_results": {"notes": ["The remaining notes are on the crystal's structure and ground state.", "The ground state's Fermi level lies about 0.8 eV below a gap of about 1.3 eV, with 2 holes between them for every 22 atoms."]}, "run_times": {"this_property": ["Our DFT code, r²SCAN single point with Bader charges (22 atoms, 275 k-points): 24 s on 16 vCPUs (Intel Xeon)."]}}